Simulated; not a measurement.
{"film": "amorphous In–Ga oxide (In:Ga = 1:2)", "defect": "an oxygen vacancy", "series": "Oxygen vacancies in amorphous In–Ga oxide (In:Ga = 1:2), from site to site", "method": "Plane-wave PAW DFT in our DFT code, at the one k-point (¼, ¼, ¼) and at the film's own fixed lattice. r²SCAN found the structures, with the middle of a smooth cutoff at 330 eV in the searches and then at 540 eV. HSE06, DD-PBE0 and HISS are single points at those structures, at 510 eV. DD-PBE0 has 1/ε∞ = 0.284 of exact exchange, by the film's calculated ε∞, and HISS is a double range-separated hybrid. An even number of electrons was relaxed without spin, and then tested for a lower magnetic state in r²SCAN, but in the hybrids only at saddles with a narrow gap. \"HSE06, relaxed\" is no single point, but has each structure converged again in HSE06. At each charge DFT relaxed starting structures about the site, and for a full shell that stayed there a learned potential proposed more. The lowest form at the site was taken, which needn't be the lowest in the cell. Where hops were searched, it then settled, step by step, into any lower minimum that it reaches with its electrons kept, either over less than 0.2 eV or, if that minimum is no hop away, by a way no higher than its lowest hop. Values are for the settled form unless they say otherwise. A vacancy lies at that O site of the perfect film which is left over when all O are matched to those by the least movement, so it can move while trapped electrons stay on some of the same metals. An ionised one often settles at another site, and its main level then includes that move. Annealing, which wasn't done, would let an ionised one find lower sites and the glass close up further about it, and so raise its levels. A hop moves an O or H by over 1.5 Å to another site, or changes what an H is bonded to. It keeps any trapped electrons at every minimum and saddle on its way, and in r²SCAN has a barrier back of at least 0.15 eV. Its barrier is r²SCAN's highest saddle over the start, with no zero-point energy or correction for images. Where it has several, those within 0.1 eV of that one were tested too, and some lower ones, as where its prefactor is large. Its rate adds the waiting time over any of them that lengthens the wait by a quarter or more in some method. An untested one may still be the slowest. A rate is along that one way, and counts no time in any minimum but the start. A hop's end may fall further. A single hop may be undone, so these aren't the activation energies of diffusion. Climbing-image nudged elastic bands (NEBs) ran towards the likeliest neighbouring minima. A saddle was sought at each hump, and any that converged was relaxed down both sides, until saddles, or NEBs with no hump, joined the two ends, or a few rounds had run. The lowest hops found are given, with each sort of end in turn. Rates are from harmonic transition-state theory with quantum modes and no thermal expansion, times Skodje and Truhlar's tunnelling factor for a parabolic barrier. A prefactor is one saddle's rate divided by exp(−barrier/kT), so it includes the zero-point energy, which the barrier leaves out. Every method's rate has r²SCAN's prefactor, in which any other mode within 15 cm⁻¹ of zero counts as 15. The modes are the whole cell's, at the lower cutoff. Structures and charges are r²SCAN's. In, Ga and Zn count as bonded to O within 2.65, 2.35 and 2.5 Å, and to H within 2.45, 2.2 and 2.25. A bond to O is broken or made if it passes that by 0.15 Å on both sides. Coordinates are in Å from the O, the vacant site, the H or the middle of two H.", "film's_making": "The film is modelled by 8 cubic, periodic and stoichiometric cells of 180 atoms, with no surface and no hydrogen of their own. A learned potential cooled each from a melt, at 10 K/ps from 1,900 to 700 K, at no pressure. r²SCAN relaxed the cells to zero pressure, though a cube keeps a shear stress of about 1 GPa, and aged them: it put a vacancy (neutral, and +2) or a proton at each O, or a hydride beside each metal atom, relaxed, undid that and relaxed again, and kept any form that was over 0.04 eV lower with no O–O or metal–metal bond. A wider search can still find lower ones. A sputtered or ALD film isn't made so, and its structure may differ.", "known_errors": "At 34 sites r²SCAN's search was repeated with twice the effort and another seed. Of their 50 lowest barriers, 37 stayed within 0.05 eV. The rest moved by a median of 24%, and three several-fold, mostly as the defect began in another form. At the full cutoff and with opposite finite differences, 12 hops' r²SCAN prefactors moved by 0.08 of a decade (root mean square; 20%), but the harmonic approximation itself wasn't tested. Converged again in cells eight times as large, in r²SCAN at the lower cutoff, 61 barriers moved by 0.10 eV (root mean square; 12% of their mean), and most where the defect rearranges the film widely. Nine more had saddles whose filled level lay over r²SCAN's conduction edge or within 0.3 eV of it, and at least four of those ionised. Even with their electrons kept at the defect, the nine fell by 25% on average (17% in HSE06 at those structures), and two by over 75%. At the same structures, 31 r²SCAN barriers differed in VASP by 0.05 eV (root mean square; 6%). Against the RPA at the same structures, 36 barriers of defects with H were on average 12% lower in r²SCAN, and 7 to 8% in HSE06 and DD-PBE0, while HISS's scattered by 12%. For 24 of bare vacancies, the root mean square difference was 5% in HSE06 and DD-PBE0, 10% in r²SCAN and 14% in HISS. ", "lab_check": "We found no measured barrier or rate that is known to be this defect's, so these values are unchecked. Models of films' anneals and transistors' drift that were built on like calculations have missed their tests against measurements.", "cell": {"atoms": "In24 Ga48 O108", "side_Å": 13.1, "film's_density_g/cm³": 5.82}, "site": "cell 2, site 164 (In2Ga), an O that was chosen at random, apart from its cell's others", "charges": [{"charge": "+2", "start": {"vacant_O_site_in_the_perfect_film": {"its_metals_(and_how_many_O_each_has)": "Ga at 1.84 Å (4 O), In at 2.11 Å (5 O), In at 2.19 Å (6 O)", "Bader_charge_e": -1.29, "electron's_potential_energy_over_the_mean_at_O_eV": -0.01}}, "search": "13 relaxations at neighbouring places, 22 NEBs and 27 saddles", "hops": [{"hop": "the vacancy moves", "saddles_on_the_way": 1, "film's_change": {"furthest_move": "O by 1.87 Å", "move_over_0.5_Å": "3 O and 1 Ga", "bonds_broken": "2 In–O and 2 Ga–O", "bonds_made": "2 Ga–O"}, "saddle": {"its_unstable_mode_moves_most": "O", "moving_O's_metals": "In at 2.01 Å (5 O), In at 2.06 Å (6 O)", "atoms_within_3.5_Å_of_the_moving_O_xyz": "O 0.00 0.00 0.00; In -0.97 -1.54 0.84; In 0.58 1.90 0.53; Ga -1.82 -0.12 -1.84; O -0.23 -0.58 -2.67; O 0.99 2.00 -1.84; O -2.32 -1.57 -0.80; Ga 1.33 0.35 -2.61; O 2.79 0.93 0.92; O -0.39 1.77 2.54; Ga 2.78 -0.80 1.20; O -1.13 -0.68 2.89; O -2.16 1.66 -1.81; Ga -2.22 0.89 2.39; O 2.90 -0.35 -1.86", "imaginary_wavenumber_cm⁻¹": 132}, "end": {"metals_about_the_emptied_site": "In2Ga2"}, "end_over_the_start_eV": {"r²SCAN": -0.62, "HSE06": -0.72, "DD-PBE0": -0.76, "HISS": -0.9, "HSE06, relaxed": -0.73}, "barrier_eV": {"r²SCAN": 0.25, "HSE06": 0.18, "DD-PBE0": 0.15, "HISS": 0.07, "HSE06, relaxed": 0.18}, "barrier's_range_across_methods": {"eV": 0.18, "percent_of_their_mean": 110}, "zero-point_change_eV": 0.02, "rates": {"100 °C": {"prefactor_THz": 2.5, "log10_of_the_rate_per_second": {"r²SCAN": 9.1, "HSE06": 10.0, "DD-PBE0": 10.3, "HISS": 11.5, "HSE06, relaxed": 10.0}, "range_in_decades": 2.4}, "250 °C": {"prefactor_THz": 2.9, "log10_of_the_rate_per_second": {"r²SCAN": 10.1, "HSE06": 10.8, "DD-PBE0": 11.0, "HSE06, relaxed": 10.8}, "range_in_decades": 0.9}, "400 °C": {"prefactor_THz": 3.2, "log10_of_the_rate_per_second": {"r²SCAN": 10.7, "HSE06": 11.2, "DD-PBE0": 11.4, "HSE06, relaxed": 11.2}, "range_in_decades": 0.7}}, "notes": ["No rate is given where the highest saddle counted, with its zero-point energy, is under 2kT, or where it would pass kT/h, as the theory then fails."]}, {"hop": "the vacancy moves", "saddles_on_the_way": 1, "film's_change": {"furthest_move": "O by 2.11 Å", "move_over_0.5_Å": "3 O and 1 Ga", "bonds_broken": "2 Ga–O", "bonds_made": "1 In–O"}, "saddle": {"its_unstable_mode_moves_most": "O", "moving_O's_metals": "Ga at 1.74 Å (3 O), In at 2.07 Å (6 O)", "atoms_within_3.5_Å_of_the_moving_O_xyz": "O 0.00 0.00 0.00; Ga 0.68 -1.41 0.74; In -1.51 1.42 0.01; O 0.37 2.62 -0.21; O 0.98 -0.83 -2.45; O 0.26 -1.45 2.47; Ga 2.22 1.93 -0.06; O -1.05 1.57 -2.26; O 1.56 -2.69 -0.21; O -3.11 -0.15 -0.21; Ga -0.62 -0.07 -3.06; O -2.45 1.30 2.09", "imaginary_wavenumber_cm⁻¹": 112}, "end": {"metals_about_the_emptied_site": "Ga3"}, "end_over_the_start_eV": {"r²SCAN": -0.08, "HSE06": -0.04, "DD-PBE0": -0.03, "HISS": 0.0, "HSE06, relaxed": -0.04}, "barrier_eV": {"r²SCAN": 0.64, "HSE06": 0.65, "DD-PBE0": 0.64, "HISS": 0.64, "HSE06, relaxed": 0.64}, "barrier's_range_across_methods": {"eV": 0.01, "percent_of_their_mean": 1}, "zero-point_change_eV": 0.0, "rates": {"100 °C": {"prefactor_THz": 2.9, "log10_of_the_rate_per_second": {"r²SCAN": 3.8, "HSE06": 3.7, "DD-PBE0": 3.8, "HISS": 3.8, "HSE06, relaxed": 3.8}, "range_in_decades": 0.1}, "250 °C": {"prefactor_THz": 3.1, "log10_of_the_rate_per_second": {"r²SCAN": 6.3, "HSE06": 6.3, "DD-PBE0": 6.3, "HISS": 6.3, "HSE06, relaxed": 6.3}, "range_in_decades": 0.1}, "400 °C": {"prefactor_THz": 3.1, "log10_of_the_rate_per_second": {"r²SCAN": 7.7, "HSE06": 7.7, "DD-PBE0": 7.7, "HISS": 7.7, "HSE06, relaxed": 7.7}, "range_in_decades": 0.1}}}, {"hop": "the vacancy moves", "saddles_on_the_way": 3, "at_the_highest": "a rearrangement on the way", "film's_change": {"furthest_move": "O by 1.99 Å", "move_over_0.5_Å": "6 O, 2 In and 2 Ga", "bonds_broken": "7 In–O and 3 Ga–O", "bonds_made": "2 In–O and 3 Ga–O"}, "saddle": {"its_unstable_mode_moves_most": "O", "moving_O's_metals": "Ga at 1.76 Å (3 O), Ga at 1.83 Å (4 O)", "atoms_within_3.5_Å_of_the_moving_O_xyz": "O 0.00 0.00 0.00; Ga 0.52 1.21 1.18; Ga 0.52 0.10 -1.75; O 0.45 1.99 -1.94; O -0.57 -2.58 1.04; O -0.78 -0.58 -2.81; O 1.81 2.34 0.76; O -0.30 1.35 2.76; In -3.20 0.57 0.67; O 1.90 -0.48 -2.83", "imaginary_wavenumber_cm⁻¹": 63}, "end": {"metals_about_the_emptied_site": "InGa2"}, "end_over_the_start_eV": {"r²SCAN": -0.15, "HSE06": -0.13, "DD-PBE0": -0.12, "HISS": -0.11, "HSE06, relaxed": -0.19}, "barrier_eV": {"r²SCAN": 0.65, "HSE06": 0.69, "DD-PBE0": 0.7, "HISS": 0.72, "HSE06, relaxed": 0.68}, "barrier's_range_across_methods": {"eV": 0.07, "percent_of_their_mean": 10}, "zero-point_change_eV": -0.02, "other_saddles_that_slow_it": [{"over_r²SCAN's_highest_eV": {"r²SCAN": -0.04, "HSE06": -0.04, "DD-PBE0": -0.04, "HISS": -0.06}, "imaginary_wavenumber_cm⁻¹": 81, "zero-point_change_eV": -0.03, "prefactor_THz": {"100 °C": 38.0, "250 °C": 38.0, "400 °C": 37.0}}], "rates": {"100 °C": {"prefactor_THz": 58.0, "log10_of_the_rate_per_second": {"r²SCAN": 4.9, "HSE06": 4.2, "DD-PBE0": 4.2, "HISS": 4.0, "HSE06, relaxed": 4.4}, "range_in_decades": 0.9}, "250 °C": {"prefactor_THz": 61.0, "log10_of_the_rate_per_second": {"r²SCAN": 7.3, "HSE06": 6.9, "DD-PBE0": 6.8, "HISS": 6.7, "HSE06, relaxed": 7.0}, "range_in_decades": 0.6}, "400 °C": {"prefactor_THz": 62.0, "log10_of_the_rate_per_second": {"r²SCAN": 8.7, "HSE06": 8.3, "DD-PBE0": 8.3, "HISS": 8.2, "HSE06, relaxed": 8.4}, "range_in_decades": 0.5}}, "notes": ["Its rates count the other saddle given too, while the barrier and the prefactor beside them are those of r²SCAN's highest alone. A height over it is from single points at both saddles, as the search left them, with spin tested only at a narrow gap. Relaxed HSE06 takes HSE06's."]}]}, {"charge": "0", "start": {"vacant_O_site_in_the_perfect_film": {"its_metals_(and_how_many_O_each_has)": "Ga at 1.84 Å (4 O), In at 2.11 Å (5 O), In at 2.19 Å (6 O)", "Bader_charge_e": -1.29, "electron's_potential_energy_over_the_mean_at_O_eV": -0.01}, "trapped_electrons": {"of_the_highest_filled_level": "Ga with 3 O has 21% (and gains 0.67 e), In with 4 O has 17% (and gains 0.47 e)", "closest_of_those_metals": "Ga–In at 2.75 Å, against 3.38 in the perfect film"}}, "search": "14 relaxations at neighbouring places, 22 NEBs and 25 saddles", "ionising": "It can give electrons to the conduction band. In r²SCAN the lowest such way found has its top 1.34 eV over the start. That is only an upper bound, and has no rate, since the band lies well over its true edge at this k-point.", "hops": [{"hop": "the vacancy moves", "saddles_on_the_way": 3, "film's_change": {"furthest_move": "O by 3.76 Å", "move_over_0.5_Å": "2 O, 1 In and 1 Ga", "bonds_broken": "3 In–O and 1 Ga–O", "bonds_made": "3 In–O and 1 Ga–O"}, "saddle": {"its_unstable_mode_moves_most": "O", "moving_O's_metals": "In at 1.96 Å (5 O), In at 2.00 Å (6 O)", "atoms_within_3.5_Å_of_the_moving_O_xyz": "O 0.00 0.00 0.00; In -0.74 0.41 -1.76; In -0.30 -1.04 1.67; O 1.32 1.50 -1.92; O 1.47 0.77 2.28; O 1.17 -2.49 0.70; Ga 1.47 -2.35 -1.12; O -2.22 -1.78 0.96; O -2.25 -1.25 -1.85; O -0.93 3.16 0.51; O 2.93 -1.19 -1.38", "imaginary_wavenumber_cm⁻¹": 114}, "end": {"trapped_electrons": {"of_the_highest_filled_level": "In with 5 O has 21% (and gains 0.58 e), In with 5 O has 19% (and gains 0.51 e)", "closest_of_those_metals": "In–In at 3.11 Å, against 3.71 in the perfect film"}, "metals_about_the_emptied_site": "In3Ga"}, "end_over_the_start_eV": {"r²SCAN": 0.11, "HSE06": 0.02, "DD-PBE0": -0.01, "HISS": -0.12, "HSE06, relaxed": 0.02}, "barrier_eV": {"r²SCAN": 1.19, "HSE06": 1.1, "DD-PBE0": 1.06, "HISS": 0.97, "HSE06, relaxed": 1.1}, "barrier's_range_across_methods": {"eV": 0.23, "percent_of_their_mean": 21}, "zero-point_change_eV": 0.05, "other_saddles_that_slow_it": [{"over_r²SCAN's_highest_eV": {"r²SCAN": -0.01, "HSE06": 0.24, "DD-PBE0": 0.38, "HISS": 0.69}, "imaginary_wavenumber_cm⁻¹": 169, "zero-point_change_eV": -0.01, "prefactor_THz": {"100 °C": 9.6, "250 °C": 9.7, "400 °C": 9.8}}], "rates": {"100 °C": {"prefactor_THz": 0.42, "log10_of_the_rate_per_second": {"DD-PBE0": -6.6}}, "250 °C": {"prefactor_THz": 0.57, "log10_of_the_rate_per_second": {"DD-PBE0": -1.0}}, "400 °C": {"prefactor_THz": 0.65, "log10_of_the_rate_per_second": {"DD-PBE0": 2.1}}}, "notes": ["Its rates count the other saddle given too, while the barrier and the prefactor beside them are those of r²SCAN's highest alone. A height over it is from single points at both saddles, as the search left them, with spin tested only at a narrow gap.", "It has no rate in r²SCAN, HSE06, HISS and relaxed HSE06, where at another of its saddles the highest filled level lies over the conduction edge or within 0.3 eV of it."]}], "notes": ["Its first way out only rearranged the O about it, while its electrons stayed on the same two metals. The search went on past such minima, and counted them as its own site."]}], "note_on_the_runs": "A run of rough relaxations has up to four, with the time of all and the steps of the longest.", "run_times": ["rough r²SCAN relaxations of a search, in our DFT code, 8 runs (179 atoms): 226 to 866 s each on 4 vCPUs (AMD EPYC, Intel Xeon).", "rough r²SCAN bands, with their saddles and descents, in our DFT code, 30 runs (179 atoms): 120 to 3,014 s each on 8 vCPUs (AMD EPYC, Intel Xeon).", "rough r²SCAN bands, with their saddles and descents, in our DFT code, 10 runs (179 atoms): 197 to 2,774 s each on 4 vCPUs (AMD EPYC).", "r²SCAN saddle search and single point, in our DFT code, 5 runs (179 atoms): 285 to 819 s each on 8 vCPUs (AMD EPYC, Intel Xeon).", "single points in HSE06, DD-PBE0, HISS, with the search for lower states, in our DFT code, 8 runs (179 atoms): 40 to 55 s each on one H100.", "HSE06 saddle search and single point, in our DFT code, 4 runs (179 atoms): 30 to 41 s each on one H100.", "r²SCAN relaxation and single point, in our DFT code, 4 runs (179 atoms): 255 to 453 s each on 8 vCPUs (Intel Xeon).", "HSE06 relaxation and single point, in our DFT code, 4 runs (179 atoms): 23 to 34 s each on one H100.", "the whole cell's rough r²SCAN force constants, by finite differences, in our DFT code, 9 runs (179 atoms): 197 to 259 s each on one H100.", "rough r²SCAN bands, with their saddles and descents, in our DFT code, 4 runs (179 atoms): 21 to 60 s each on one H100.", "single points in r²SCAN, HSE06, DD-PBE0, HISS, with the search for lower states, in our DFT code, 6 runs (179 atoms): 41 to 160 s each on one H100."]}